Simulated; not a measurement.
{"reaction": "Ir(acac)(cod) + NH3 → IrH(acac)(NH2)(cod)", "what": "Oxidative addition in the gas: the metal inserts into the N–H bond of NH3.", "abbreviations": {"acac": "acetylacetonate, C5H7O2", "cod": "1,5-cyclooctadiene, C8H12"}, "about": "One reaction of two uncharged molecules in the gas. The first is a precursor for atomic layer or chemical vapour deposition, a fragment of one or the product of its earlier exchanges, and the other a co-reactant, etchant, by-product or radical that it may meet. Such reactions run where doses overlap, and are only analogues of those on a surface. The reaction was listed by rule, so the same pair may react faster in another way, and its molecules may never have been made. Each is taken as a monomer, though some, such as BH3 and many of Al's, dimerise. Formulas show which atoms are joined, and no multiple bonds.", "method": {"program": "PySCF 2.15.1, in Gaussian basis sets with density fitting. Elements beyond Kr have scalar-relativistic core potentials, and lighter ones no relativity.", "search": "The learned potential OrbMol-v2 searched each molecule's shapes, conformers and spins. It sought the path from random guesses with the bonds half made, and by drawing the free molecules together, and followed each saddle down on both sides. Isomers of one complex are taken to interconvert freely.", "structures": "The lowest few forms of each molecule and the lowest path's saddles were relaxed in ωB97X-D3(BJ), in def2-TZVP with def2-SVP on C and H. So were that path's intermediates, and the reactants' complex and the deepest one where the potential binds them by over 34 kJ/mol, in one whole spin. That functional also gave the harmonic vibrations (by finite differences), the dipoles, the Mayer bond orders and the Hirshfeld charges, whose free atoms are spherical, spin-restricted Hartree–Fock ones.", "energies": "Single points on those structures in def2-TZVPD, with no counterpoise correction. ωB97M-V is the main method, and each molecule has the spin that is lowest in it. Open shells are unrestricted, and so is a singlet saddle, pair's complex or molecule with a partly filled d shell, where ωB97X-D3(BJ) finds that lower. Those states were tested for stability only in that functional, from which the others start. The d⁰ molecules of Cr, Ru and Os were tested too, unless a doubt says otherwise, but are taken as open shells only where all four functionals prefer that by 8 kJ/mol or more, since exact exchange favours it. Other singlet molecules are restricted and untested. r²SCAN has no exact exchange, and usually puts barriers too low. Spin–orbit coupling is left out, but for the levels of free O, OH and halogen atoms, which are from separate first-order PBE0 runs in our DFT code.", "thermal_terms": "Ideal gases at 1 bar, of rigid rotors with unscaled harmonic vibrations, each in one conformer. The entropy of modes under about 100 cm⁻¹ is damped by Grimme's formula. All the methods share these terms.", "rates": "Transition-state theory from the free reactants over each saddle, with Eckart's tunnelling. That is in series with their meeting, as hard spheres 5 Å across, and with the products' parting, by detailed balance with such a meeting (or for a single product, with its falling apart at kT/h). They're forward rates, in the limit of high pressure, with any complex in a steady state. An error of 10 kJ/mol changes one eightfold at 300 °C. The shared entropies' error can be tenfold too, and isn't in the spread."}, "known_errors": ["Against measurements on small molecules, ωB97M-V missed three of our five marks. Its reaction enthalpies are off by 7 kJ/mol on average (8%) in 27 cases with no transition metal, which passed, and by 20 (24%) in 14 with one, which missed. Its 16 rates of abstraction are off threefold on average, which passed. Its 12 other rates are off twentyfold, and their changes between like cases by 106%, which missed. The worst are its only two of transition metals: Ti(NMe2)4 with NH3 is ten million times too slow, for no known reason, and Fe(CO)4 with H2, which changes spin, 20,000 times too fast. Its 20 activation energies are off by 7 kJ/mol (42%), which missed. In that order CCSD(T), which lacks that Ti case, is off by 6%, 16%, elevenfold, eightfold and 21%. Four more cases have no calculated rate. Nearly all the rates are of silanes and germanes, and none is of Mo, W, Ru, Rh or Ir, nor of an exchange between centres, a silylation, an addition to an oxo or a transfer of O.", "In 47 random cases with a rate, most of them small, a separate search from other random starts gave one over ten times higher in 1 (2%), by 300,000 times, and over ten times lower in 2.", "DFT refines only the potential's lowest saddle for a stage, unless that fails. "], "molecules": {"Ir(acac)(cod)": {"spin": "singlet", "charges_e": ["Ir +0.20"], "dipole_D": 1.87, "symmetry_number": 2}, "NH3": {"spin": "singlet", "reacting_bonds": ["N–H 1.01 Å, order 1.00"], "charges_e": ["N -0.33"], "dipole_D": 1.7, "symmetry_number": 3}, "IrH(acac)(NH2)(cod)": {"spin": "singlet", "reacting_bonds": ["Ir–N 2.02 Å, order 0.94", "Ir–H 1.56 Å, order 0.88"], "charges_e": ["Ir +0.32"], "dipole_D": 1.96, "symmetry_number": 1}}, "the_parted_bond_in_the_product": "N–H 2.47 Å, order 0.00", "reaction_enthalpy_at_298_K_kJ_mol": {"ωB97M-V": 52.6, "PW6B95-D3(BJ)": 65.9, "PBE0-D3(BJ)": 58.1, "r²SCAN-D4": 40.0, "range": "25.9 kJ/mol, 48% of their mean size", "signs": "agree"}, "of_which_zero_point_kJ_mol": 7.0, "reaction_entropy_at_298_K_J_mol_K": -154.4, "ωB97M-V_reaction_free_energy_at_1_bar_kJ_mol": {"100 °C": 110.3, "200 °C": 125.7, "300 °C": 140.9, "400 °C": 155.9}, "paths": [{"whole_spin": "singlet", "tries": 184, "path": "The lowest found. A lower one may exist.", "stages": [{"saddle_between": "the reactants' complex and the product, by descents on the potential, whose saddle is like this one", "imaginary_mode_cm-1": "1201i", "enthalpy_over_the_free_reactants_at_298_K_kJ_mol": {"ωB97M-V": 136.5, "PW6B95-D3(BJ)": 146.0, "PBE0-D3(BJ)": 132.4, "r²SCAN-D4": 116.6, "range": "29.4 kJ/mol, 22% of their mean size", "signs": "agree"}, "of_which_zero_point_kJ_mol": -2.5, "entropy_at_298_K_J_mol_K": -143.2, "parting": ["N–H 1.50 Å, order 0.37"], "forming": ["Ir–N 2.08 Å, order 0.63", "Ir–H 1.62 Å, order 0.59"], "charge_on_the_first_reactants_atoms_e": 0.05, "structure_Å": "Ir 0.00 0.00 0.00; C 4.13 1.09 -0.90; H 4.02 1.15 -2.00; H 4.55 0.10 -0.68; H 4.83 1.87 -0.57; C 2.77 1.22 -0.26; O 1.96 0.29 -0.62; C 2.53 2.28 0.61; H 3.37 2.95 0.80; C 1.31 2.59 1.28; C 1.29 3.78 2.20; H 1.15 3.42 3.24; H 2.20 4.39 2.15; H 0.42 4.41 1.96; O 0.23 1.96 1.17; C -0.57 -0.16 -2.02; H 0.32 -0.43 -2.61; C -0.65 1.20 -1.59; H 0.17 1.86 -1.91; C -1.95 1.92 -1.26; H -1.67 2.86 -0.76; H -2.50 2.20 -2.17; C -2.84 1.10 -0.30; H -3.57 0.51 -0.86; H -3.42 1.79 0.33; C -2.02 0.18 0.60; H -2.01 0.44 1.66; C -1.75 -1.17 0.27; H -1.61 -1.86 1.11; C -2.18 -1.85 -1.02; H -3.26 -2.07 -0.99; H -1.66 -2.82 -1.06; C -1.80 -1.03 -2.26; H -2.64 -0.38 -2.57; H -1.61 -1.70 -3.11; N 0.83 -1.02 1.61; H 0.37 -1.75 2.14; H 1.83 -1.16 1.62; H 0.52 -1.52 0.23"}]}], "rates": {"°C": [100, 200, 300, 400], "log10_rate_constant_cm3_per_molecule_and_s": {"ωB97M-V": [-32.6, -28.6, -25.9, -23.9], "PW6B95-D3(BJ)": [-33.9, -29.6, -26.7, -24.7], "PBE0-D3(BJ)": [-32.0, -28.1, -25.5, -23.6], "r²SCAN-D4": [-29.8, -26.4, -24.1, -22.4], "range": [4.1, 3.2, 2.6, 2.3]}, "ωB97M-V_log10_chance_per_collision": [-23.3, -19.3, -16.7, -14.8], "ωB97M-V_limited_at_300_°C_by": "a saddle", "ωB97M-V_tunnelling_factor_at_the_highest_saddle": [2.9, 1.9, 1.5, 1.3]}, "doubts": ["A single product has to lose its energy in collisions, so at a reactor's low pressure the rate can be far lower, or the product may fall apart in another way.", "Some of these results are doubtful; see the notes after them."], "notes_on_the_results": {"doubts": ["In ωB97X-D3(BJ) IrH(acac)(NH2)(cod) has a singlet form at least 70 kJ/mol lower, in which a new H–N bond has formed and a ligand has left the Ir, so it may not last."]}, "run_times": ["search over shapes, conformers and spins, with the learned potential OrbMol-v2, 2 runs (35 to 39 atoms): 185 to 305 s each on 16 vCPUs (AMD EPYC).", "ωB97X-D3(BJ) relaxations and vibrations, and single points in four functionals, in PySCF (35 atoms): 6,619 s on 16 vCPUs (AMD EPYC).", "search over shapes, conformers and spins, with the learned potential OrbMol-v2 (4 atoms): 12 s on 4 vCPUs (AMD EPYC).", "ωB97X-D3(BJ) relaxations and vibrations, and single points in four functionals, in PySCF (4 atoms): 16 s on 4 vCPUs (AMD EPYC).", "ωB97X-D3(BJ) relaxations and vibrations, and single points in four functionals, in PySCF (39 atoms): 9,029 s on 32 vCPUs (Intel Xeon).", "search for a reaction's path, with the learned potential OrbMol-v2, 2 runs (39 atoms): 2,073 to 2,140 s each on 16 vCPUs (AMD EPYC).", "ωB97X-D3(BJ) saddle search and vibrations, and single points in four functionals, in PySCF (39 atoms): 5,855 s on 32 vCPUs (Intel Xeon)."]}